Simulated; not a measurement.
{"material": "Pmc2₁ InGaN₂(010) [wurtzite (10-10)] on R-3m RbTmO₂(10-14)", "family": "junctions of semiconductors and insulators", "design": {"substrate": "RbTmO2", "film": "InGaN2", "fit": 1}, "method": "One abrupt interface between two stoichiometric slabs in vacuum, at 0 K, with the film strained to the substrate. Indices are on the axes of each space group's standard setting. Each crystal was relaxed beforehand in r²SCAN+rVV10 in VASP. The learned potential PET-MAD ranked its faces and endings, and with D3 chose the arrangement, and but for magnetic metals and some other magnets set the film's thinning and inner displacements and each slab's far face, which DFT holds as they are. r²SCAN+rVV10 in our DFT code (PAW, 480 eV, dipole correction) relaxed up to 6 Å on each side of the interface, and the same atoms of each slab alone, for up to three pairs of endings. The values are those of the pair with the highest work of separation less the cost of its two cuts, which is the potential's less what the bare slabs gain in DFT. Band edges are those of the unstrained bulk crystals in HSE06, plus any spin–orbit shift from r²SCAN in VASP, lined up by the atoms' potentials in each slab's middle, and followed to the interface along any field there.", "check_against_measurements": {"summary": "The valence offsets were compared with published measurements on 103 pairs, whatever face was measured, and the conduction offsets on 40, many of them derived from measured gaps. They were 0.91 and 0.93 eV off (root mean square). Half of the valence offsets were within 0.38 eV, but 19 missed by over 1 eV, and the worst by 3.9 eV. Sorted afterwards, those with a face that is said to be made neutral by a partly filled plane, or with a warning of a field, did no better than predicting no change, and those with a gap of over 6 eV were about 1.2 eV off. The work and the dipole are unchecked. About a fifth of the library was added after this comparison: most of its magnets, ordered alloys and semimetals, every crystal of over 24 atoms, and those with Pr, Nd or a noble gas.", "properties": {"valence offset": {"bar": "missed, with a mean error in a change of 0.92 eV, against a bar of 0.35 and 1.76 for predicting no change", "least_change_taken_as_resolved": "0.95 eV"}, "conduction offset": {"bar": "missed, with a mean error in a change of 0.70 eV, against a bar of 0.35 and 1.42 for predicting no change", "least_change_taken_as_resolved": "0.95 eV"}}}, "known_limit": "Where our DFT code holds a lanthanide's 4f shell in the core, it uses pslibrary's PAW files with an added f projector. That projector was set by agreement with VASP, so a repeat in VASP isn't wholly independent.", "warnings": ["Under this face, InGaN₂'s ordered cell has planes with unlike shares of In and Ga, where a random alloy's are alike. So its bare levels and the values belong to this ordering and ending, and needn't be the alloy's.", "The 4f electrons of Tm are held in the core, as for a trivalent atom, by pslibrary's PAW files with an added f projector that was set by agreement with VASP.", "InGaN₂ is a small ordered cell, which stands for a crystal whose mixed atoms are usually disordered. Its gap and band edges may differ from a random one's by a few tenths of an eV.", "Nothing tests how far the two crystals would react in time, or whether this interface could be grown. Other faces, endings or oxygen contents can give very different values."], "substrate": {"formula": "RbTmO2", "space_group": "R-3m", "lattice_lengths_A": [3.403, 3.403, 19.381], "face": "(10-14)", "cells_in_the_ending": 1, "outer_planes_before_relaxing": "RbTmO, O at 0.5 Å, RbTmO at 2.7 Å", "on_the_relaxed_bare_face": "each element's outermost atom lies at a depth of 0.0 Å for Rb, 0.3 Å for O and 0.5 Å for Tm", "hse06_gap_eV": 5.12, "r2scan_rvv10_gap_without_spin_orbit_coupling_eV": 4.12, "spin_orbit_coupling_included": true, "bare_ionisation_energy_eV": 4.72, "bare_electron_affinity_eV": -0.4}, "film": {"formula": "InGaN2", "space_group": "Pmc2_1", "lattice_lengths_A": [3.341, 5.848, 5.45], "face": "(010)", "cells_in_the_ending": 1, "outer_planes_before_relaxing": "GaN, InN at 1.0 Å", "on_the_relaxed_bare_face": "each element's outermost atom lies at a depth of 0.0 Å for N, 0.3 Å for Ga and 0.8 Å for In", "note": "The lattice lengths are the unstrained crystal's, and the bare levels the strained film's.", "hse06_gap_eV": 1.59, "r2scan_rvv10_gap_without_spin_orbit_coupling_eV": 0.82, "spin_orbit_coupling_included": true, "bare_ionisation_energy_eV": 6.42, "bare_electron_affinity_eV": 4.83}, "fit": "4 cells of InGaN₂(010) on 3 of RbTmO₂(10-14), with [100] along [1-210], in 77.2 Å² and 224 atoms; the film is strained by +4.1% and +1.9% in the plane and −1.9% along its normal", "values": {"valence_offset_eV": 1.42, "conduction_offset_eV": -2.11, "work_of_separation_J_per_m2": 0.99, "shortest_distance_across_A": 1.96, "interface_dipole_eV": 3.12, "alignment": "straddling (type I), with the lower conduction edge in InGaN₂ and the higher valence edge in InGaN₂"}, "standard_errors": {}, "definitions": {"valence_offset_eV": "The film's valence edge less the substrate's.", "conduction_offset_eV": "The film's conduction edge less the substrate's.", "work_of_separation_J_per_m2": "The energy to part the interface into two relaxed slabs, with the film still strained.", "shortest_distance_across_A": "The shortest distance between an atom of the substrate and one of the film.", "interface_dipole_eV": "How far joining raises the film's levels against the substrate's, from where a common vacuum level puts them."}, "search": ["the learned potential PET-MAD, with D3's dispersion, relaxed 32 placings of 2 pairs of endings, and has a work of separation of 1.00 J/m² for this one", "RbTmO₂ ends, before relaxing and in one cell of its face, in RbTmO, O at 0.5 Å, RbTmO at 2.7 Å", "InGaN₂ ends, before relaxing and in one cell of its face, in GaN, InN at 1.0 Å", "InGaN₂'s indices are on its ordered cell's axes, and its (010) is the (10-10) face of its parent wurtzite", "the potential has no spin, and was given Y in place of Tm"], "other_endings": ["in the same DFT with InGaN₂ ending in InN, GaN at 1.0 Å, GaN at 2.8 Å, which ranks 0.05 J/m² behind: valence offset +1.58 eV, conduction offset −1.94 eV, dipole +2.78 eV and work of separation 0.97 J/m², with a bare ionisation energy of 5.92 eV for InGaN₂ and In–O nearest across (its joined cell's furthest atom, of O, moved 0.74 Å)"], "bonding": "shortest distance across 1.96 Å (Ga–O, the film's atom first); contacts within 1.17 times their covalent radii and 0.7 Å of both atoms' shortest: Ga–O 3.9 per nm² at 1.96–1.98 Å, N–Tm 2.6 per nm² at 2.78–2.90 Å, N–Rb 7.8 per nm² at 2.82–3.39 Å, In–Rb 2.6 per nm² at 3.19–3.34 Å, Ga–Rb 2.6 per nm² at 3.31–3.34 Å, In–Tm 2.6 per nm² at 3.39–3.61 Å", "structure": {"cell_A": [[3.403, 0.0, 0.0], [0.0, 22.685, 0.0], [0.0, 0.0, 56.0]], "symbols": "O Rb Tm O O Rb Tm O O Rb Tm O O Rb Tm O O Rb Tm O O Rb Tm O O Rb Tm O O Rb Tm O O Rb Tm O O Rb Tm O O Rb Tm O O Rb Tm O O Rb Tm O O Rb Tm O O Rb Tm O O Rb Tm O O Rb Tm O O Rb Tm O O Rb Tm O O Rb Tm O O Rb Tm O O Rb Tm O O Rb Tm O O Rb Tm O N Ga N In In N Ga N N Ga N In In N Ga N N Ga N In In N Ga N N Ga N In In N Ga N N Ga N In In N Ga N N Ga N In In N Ga N N Ga N In In N Ga N N Ga N In In N Ga N N Ga N In In N Ga N N Ga N In In N Ga N N Ga N In In N Ga N N Ga N In In N Ga N N Ga N In In N Ga N N Ga N In In N Ga N N Ga N In In N Ga N N Ga N In In N Ga N", "substrate_atoms": 96, "positions_from_the_learned_potential_A": [[3.4, 6.62, 7.44], [1.71, 4.29, 7.12], [1.7, 0.46, 7.71], [3.4, 2.03, 7.82], [1.7, 0.63, 9.9], [0.0, 5.85, 10.1], [3.4, 2.18, 10.1], [1.7, 3.64, 10.39], [0.0, 2.21, 12.46], [1.7, 7.46, 12.71], [1.7, 3.68, 12.71], [3.4, 5.15, 12.97], [1.7, 3.75, 14.98], [0.0, 1.43, 15.23], [0.0, 5.22, 15.23], [1.7, 6.69, 15.49], [0.0, 5.28, 17.49], [1.7, 2.97, 17.75], [1.7, 6.75, 17.75], [3.4, 0.66, 18.01], [1.7, 6.81, 20.01], [0.0, 4.5, 20.27], [0.0, 0.72, 20.27], [1.7, 2.19, 20.52], [0.0, 0.7, 22.63], [1.7, 6.11, 22.75], [1.7, 2.17, 22.88], [0.0, 3.58, 23.17], [1.71, 2.42, 25.7], [0.01, 22.5, 25.7], [0.0, 4.03, 25.39], [1.7, 5.32, 25.16], [3.4, 14.19, 7.44], [1.71, 11.85, 7.12], [1.7, 8.02, 7.71], [3.4, 9.59, 7.82], [1.7, 8.19, 9.9], [0.0, 13.41, 10.1], [3.4, 9.74, 10.1], [1.7, 11.2, 10.39], [0.0, 9.78, 12.46], [1.7, 15.03, 12.71], [1.7, 11.25, 12.71], [3.4, 12.72, 12.97], [1.7, 11.31, 14.98], [0.0, 9.0, 15.23], [0.0, 12.78, 15.23], [1.7, 14.25, 15.49], [0.0, 12.84, 17.49], [1.7, 10.53, 17.75], [1.7, 14.31, 17.75], [3.4, 8.22, 18.01], [1.7, 14.37, 20.01], [0.0, 12.06, 20.27], [0.0, 8.28, 20.27], [1.7, 9.75, 20.52], [3.4, 8.37, 22.6], [1.71, 13.68, 23.0], [1.7, 9.86, 22.93], [3.4, 11.38, 23.28], [1.69, 9.96, 25.17], [0.01, 7.57, 25.62], [3.39, 11.36, 25.61], [1.69, 13.12, 25.8], [3.4, 21.75, 7.44], [1.71, 19.42, 7.12], [1.7, 15.58, 7.71], [3.4, 17.16, 7.82], [1.7, 15.76, 9.9], [0.0, 20.97, 10.1], [3.4, 17.31, 10.1], [1.7, 18.76, 10.39], [0.0, 17.34, 12.46], [1.7, 22.59, 12.71], [1.7, 18.81, 12.71], [3.4, 20.28, 12.97], [1.7, 18.87, 14.98], [0.0, 16.56, 15.23], [0.0, 20.34, 15.23], [1.7, 21.81, 15.49], [0.0, 20.4, 17.49], [1.7, 18.09, 17.75], [1.7, 21.87, 17.75], [3.4, 15.78, 18.01], [1.7, 21.93, 20.01], [0.0, 19.62, 20.27], [0.0, 15.84, 20.27], [1.7, 17.31, 20.52], [0.0, 15.9, 22.52], [1.71, 21.09, 23.05], [1.7, 17.37, 22.79], [0.0, 18.91, 23.23], [1.7, 17.24, 24.92], [3.4, 15.25, 25.61], [0.0, 18.52, 25.51], [1.71, 19.97, 26.08], [1.73, 8.94, 48.88], [1.72, 10.72, 48.6], [0.02, 5.87, 48.1], [0.03, 8.06, 48.07], [0.02, 10.82, 45.94], [0.02, 8.62, 45.91], [1.73, 8.04, 45.06], [1.72, 6.03, 44.98], [1.73, 8.86, 43.28], [1.72, 10.86, 43.2], [0.02, 5.79, 42.33], [0.02, 8.01, 42.26], [0.02, 10.84, 40.25], [0.02, 8.62, 40.18], [1.72, 8.02, 39.31], [1.72, 6.03, 39.23], [1.73, 8.86, 37.55], [1.72, 10.86, 37.47], [0.02, 5.79, 36.6], [0.02, 8.01, 36.53], [0.02, 10.84, 34.52], [0.02, 8.62, 34.45], [1.72, 8.02, 33.58], [1.72, 6.03, 33.5], [1.72, 8.88, 31.83], [1.73, 10.9, 31.75], [0.02, 5.73, 30.91], [0.02, 7.91, 30.98], [0.04, 10.81, 28.91], [0.02, 8.63, 28.85], [1.72, 7.85, 28.47], [1.73, 6.1, 28.0], [1.73, 14.61, 48.88], [1.72, 16.39, 48.6], [0.02, 11.54, 48.1], [0.03, 13.73, 48.07], [0.02, 16.49, 45.94], [0.02, 14.29, 45.91], [1.73, 13.71, 45.06], [1.72, 11.7, 44.98], [1.73, 14.54, 43.28], [1.72, 16.53, 43.2], [0.02, 11.46, 42.33], [0.02, 13.68, 42.26], [0.02, 16.52, 40.25], [0.02, 14.3, 40.18], [1.72, 13.69, 39.31], [1.72, 11.7, 39.23], [1.73, 14.54, 37.55], [1.72, 16.53, 37.47], [0.02, 11.46, 36.6], [0.02, 13.68, 36.53], [0.02, 16.52, 34.52], [0.02, 14.3, 34.45], [1.72, 13.69, 33.58], [1.72, 11.7, 33.5], [1.72, 14.52, 31.76], [1.72, 16.52, 31.72], [0.03, 11.5, 30.93], [0.02, 13.73, 30.69], [0.03, 16.58, 28.71], [0.02, 14.24, 28.48], [1.72, 13.36, 27.75], [1.74, 11.45, 27.85], [1.73, 20.28, 48.88], [1.72, 22.07, 48.6], [0.02, 17.21, 48.1], [0.03, 19.4, 48.07], [0.02, 22.16, 45.94], [0.02, 19.96, 45.91], [1.73, 19.38, 45.06], [1.72, 17.38, 44.98], [1.73, 20.21, 43.28], [1.72, 22.2, 43.2], [0.02, 17.13, 42.33], [0.02, 19.35, 42.26], [0.02, 22.19, 40.25], [0.02, 19.97, 40.18], [1.72, 19.36, 39.31], [1.72, 17.37, 39.23], [1.73, 20.21, 37.55], [1.72, 22.2, 37.47], [0.02, 17.13, 36.6], [0.02, 19.35, 36.53], [0.02, 22.19, 34.52], [0.02, 19.97, 34.45], [1.72, 19.36, 33.58], [1.72, 17.37, 33.5], [1.72, 20.2, 31.81], [1.72, 22.21, 31.75], [0.02, 17.1, 30.85], [0.02, 19.33, 30.8], [0.02, 22.22, 28.87], [0.01, 20.05, 28.75], [1.72, 19.45, 27.96], [1.73, 17.51, 27.8], [1.73, 3.26, 48.88], [1.72, 5.05, 48.6], [0.02, 0.2, 48.1], [0.03, 2.39, 48.07], [0.02, 5.15, 45.94], [0.02, 2.95, 45.91], [1.73, 2.37, 45.06], [1.72, 0.36, 44.98], [1.73, 3.19, 43.28], [1.72, 5.19, 43.2], [0.02, 0.12, 42.33], [0.02, 2.34, 42.26], [0.02, 5.17, 40.25], [0.02, 2.95, 40.18], [1.72, 2.35, 39.31], [1.72, 0.36, 39.23], [1.73, 3.19, 37.55], [1.72, 5.19, 37.47], [0.02, 0.12, 36.6], [0.02, 2.34, 36.53], [0.02, 5.17, 34.52], [0.02, 2.95, 34.45], [1.72, 2.35, 33.58], [1.72, 0.36, 33.5], [1.72, 3.15, 31.75], [1.73, 5.13, 31.75], [0.02, 0.15, 30.93], [0.02, 2.33, 30.68], [0.03, 5.14, 28.79], [0.01, 2.98, 28.43], [1.71, 2.16, 27.68], [1.72, 0.3, 27.9]], "relaxed_positions_A": [[3.4, 6.62, 7.44], [1.71, 4.29, 7.12], [1.7, 0.46, 7.71], [3.4, 2.03, 7.82], [1.7, 0.63, 9.9], [0.0, 5.85, 10.1], [3.4, 2.18, 10.1], [1.7, 3.64, 10.39], [0.0, 2.21, 12.46], [1.7, 7.46, 12.71], [1.7, 3.68, 12.71], [3.4, 5.15, 12.97], [1.7, 3.75, 14.98], [0.0, 1.43, 15.23], [0.0, 5.22, 15.23], [1.7, 6.69, 15.49], [0.0, 5.28, 17.49], [1.7, 2.97, 17.75], [1.7, 6.75, 17.75], [3.4, 0.66, 18.01], [1.7, 6.81, 20.01], [0.0, 4.5, 20.27], [0.0, 0.72, 20.27], [1.7, 2.19, 20.52], [0.0, 0.72, 22.54], [1.7, 6.13, 22.71], [1.7, 2.16, 22.75], [0.0, 3.53, 23.1], [1.71, 2.41, 25.62], [0.02, 22.51, 25.57], [0.0, 3.95, 25.24], [1.71, 5.22, 25.09], [3.4, 14.19, 7.44], [1.71, 11.85, 7.12], [1.7, 8.02, 7.71], [3.4, 9.59, 7.82], [1.7, 8.19, 9.9], [0.0, 13.41, 10.1], [3.4, 9.74, 10.1], [1.7, 11.2, 10.39], [0.0, 9.78, 12.46], [1.7, 15.03, 12.71], [1.7, 11.25, 12.71], [3.4, 12.72, 12.97], [1.7, 11.31, 14.98], [0.0, 9.0, 15.23], [0.0, 12.78, 15.23], [1.7, 14.25, 15.49], [0.0, 12.84, 17.49], [1.7, 10.53, 17.75], [1.7, 14.31, 17.75], [3.4, 8.22, 18.01], [1.7, 14.37, 20.01], [0.0, 12.06, 20.27], [0.0, 8.28, 20.27], [1.7, 9.75, 20.52], [3.4, 8.39, 22.54], [1.69, 13.66, 22.91], [1.69, 9.85, 22.85], [3.39, 11.34, 23.19], [1.68, 9.96, 25.05], [0.01, 7.54, 25.53], [3.37, 11.33, 25.44], [1.69, 13.05, 25.66], [3.4, 21.75, 7.44], [1.71, 19.42, 7.12], [1.7, 15.58, 7.71], [3.4, 17.16, 7.82], [1.7, 15.76, 9.9], [0.0, 20.97, 10.1], [3.4, 17.31, 10.1], [1.7, 18.76, 10.39], [0.0, 17.34, 12.46], [1.7, 22.59, 12.71], [1.7, 18.81, 12.71], [3.4, 20.28, 12.97], [1.7, 18.87, 14.98], [0.0, 16.56, 15.23], [0.0, 20.34, 15.23], [1.7, 21.81, 15.49], [0.0, 20.4, 17.49], [1.7, 18.09, 17.75], [1.7, 21.87, 17.75], [3.4, 15.78, 18.01], [1.7, 21.93, 20.01], [0.0, 19.62, 20.27], [0.0, 15.84, 20.27], [1.7, 17.31, 20.52], [-0.0, 15.92, 22.47], [1.7, 21.09, 22.95], [1.7, 17.34, 22.72], [-0.0, 18.87, 23.14], [1.7, 17.26, 24.82], [3.4, 15.25, 25.52], [-0.0, 18.53, 25.32], [1.71, 19.9, 25.95], [1.74, 8.88, 48.76], [1.74, 10.67, 48.48], [0.04, 5.81, 47.98], [0.04, 8.01, 47.95], [0.04, 10.77, 45.82], [0.04, 8.57, 45.79], [1.74, 7.98, 44.94], [1.74, 5.98, 44.86], [1.74, 8.81, 43.16], [1.74, 10.8, 43.08], [0.04, 5.73, 42.21], [0.04, 7.95, 42.14], [0.04, 10.79, 40.13], [0.04, 8.57, 40.06], [1.74, 7.97, 39.19], [1.74, 5.97, 39.11], [1.74, 8.81, 37.43], [1.74, 10.8, 37.35], [0.04, 5.73, 36.48], [0.04, 7.95, 36.41], [0.04, 10.79, 34.4], [0.04, 8.57, 34.33], [1.74, 7.97, 33.46], [1.74, 5.97, 33.38], [1.74, 8.83, 31.71], [1.75, 10.86, 31.62], [0.04, 5.69, 30.79], [0.04, 7.87, 30.87], [0.07, 10.76, 28.78], [0.04, 8.59, 28.75], [1.74, 7.8, 28.38], [1.74, 6.06, 27.88], [1.74, 14.55, 48.76], [1.74, 16.34, 48.48], [0.04, 11.49, 47.98], [0.04, 13.68, 47.95], [0.04, 16.44, 45.82], [0.04, 14.24, 45.79], [1.74, 13.65, 44.94], [1.74, 11.65, 44.86], [1.74, 14.48, 43.16], [1.74, 16.48, 43.08], [0.04, 11.41, 42.21], [0.04, 13.63, 42.14], [0.04, 16.46, 40.13], [0.04, 14.24, 40.06], [1.74, 13.64, 39.19], [1.74, 11.64, 39.11], [1.74, 14.48, 37.43], [1.74, 16.48, 37.35], [0.04, 11.41, 36.48], [0.04, 13.63, 36.41], [0.04, 16.46, 34.4], [0.04, 14.24, 34.33], [1.74, 13.64, 33.46], [1.74, 11.64, 33.38], [1.74, 14.46, 31.65], [1.74, 16.47, 31.6], [0.04, 11.46, 30.81], [0.04, 13.67, 30.56], [0.05, 16.51, 28.61], [0.04, 14.17, 28.36], [1.73, 13.29, 27.61], [1.77, 11.38, 27.71], [1.74, 20.22, 48.76], [1.74, 22.01, 48.48], [0.04, 17.16, 47.98], [0.04, 19.35, 47.95], [0.04, 22.11, 45.82], [0.04, 19.91, 45.79], [1.74, 19.32, 44.94], [1.74, 17.32, 44.86], [1.74, 20.15, 43.16], [1.74, 22.15, 43.08], [0.04, 17.08, 42.21], [0.04, 19.3, 42.14], [0.04, 22.13, 40.13], [0.04, 19.91, 40.06], [1.74, 19.31, 39.19], [1.74, 17.32, 39.11], [1.74, 20.15, 37.43], [1.74, 22.15, 37.35], [0.04, 17.08, 36.48], [0.04, 19.3, 36.41], [0.04, 22.13, 34.4], [0.04, 19.91, 34.33], [1.74, 19.31, 33.46], [1.74, 17.32, 33.38], [1.74, 20.15, 31.69], [1.74, 22.15, 31.62], [0.04, 17.05, 30.74], [0.03, 19.27, 30.68], [0.03, 22.15, 28.74], [0.03, 19.97, 28.61], [1.73, 19.35, 27.83], [1.75, 17.42, 27.71], [1.74, 3.21, 48.76], [1.74, 5.0, 48.48], [0.04, 0.14, 47.98], [0.04, 2.34, 47.95], [0.04, 5.1, 45.82], [0.04, 2.9, 45.79], [1.74, 2.31, 44.94], [1.74, 0.31, 44.86], [1.74, 3.14, 43.16], [1.74, 5.13, 43.08], [0.04, 0.06, 42.21], [0.04, 2.28, 42.14], [0.04, 5.12, 40.13], [0.04, 2.9, 40.06], [1.74, 2.3, 39.19], [1.74, 0.3, 39.11], [1.74, 3.14, 37.43], [1.74, 5.13, 37.35], [0.04, 0.06, 36.48], [0.04, 2.28, 36.41], [0.04, 5.12, 34.4], [0.04, 2.9, 34.33], [1.74, 2.3, 33.46], [1.74, 0.3, 33.38], [1.74, 3.1, 31.63], [1.74, 5.08, 31.62], [0.03, 0.09, 30.81], [0.03, 2.27, 30.56], [0.04, 5.09, 28.66], [0.02, 2.93, 28.35], [1.72, 2.13, 27.58], [1.73, 0.26, 27.78]], "largest_force_eV_per_A": 0.041}, "run_times": ["structure search with the learned potential PET-MAD and D3 (224 atoms): 488 s on 16 vCPUs (AMD EPYC).", "r²SCAN+rVV10 potentials and edges of a bulk crystal in our DFT code, 2 runs (4 to 8 atoms): 4 to 5 s each on 16 vCPUs (AMD EPYC).", "HSE06 band edges of a bulk crystal in our DFT code (4 atoms): 40 s on 16 vCPUs (AMD EPYC).", "HSE06 band edges of a bulk crystal in our DFT code (8 atoms): 22 s on 16 vCPUs (AMD EPYC).", "r²SCAN+rVV10 relaxation of a slab in our DFT code, 2 runs (224 atoms): 1,581 to 2,863 s each on 60 vCPUs (AMD EPYC).", "r²SCAN+rVV10 single point of a slab in our DFT code, 2 runs (224 atoms): 248 to 263 s each on 60 vCPUs (Intel Xeon).", "r²SCAN+rVV10 relaxation of a slab in our DFT code, 3 runs (96 to 128 atoms): 129 to 283 s each on 16 vCPUs (AMD EPYC, Intel Xeon).", "r²SCAN+rVV10 single point of a slab in our DFT code, 3 runs (96 to 128 atoms): 113 to 282 s each on 16 vCPUs (Intel Xeon)."]}